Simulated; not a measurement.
{"reaction": "In(CH3O)(CH3)2 + CH3OH → In(CH3O)2(CH3) + CH4", "what": "Protolysis in the gas: the CH3O of CH3OH takes the place of CH3 on In, and that leaves with its H.", "about": "One reaction of two uncharged molecules in the gas. The first is a precursor for atomic layer or chemical vapour deposition, a fragment of one or the product of its earlier exchanges, and the other a co-reactant, etchant, by-product or radical that it may meet. Such reactions run where doses overlap, and are only analogues of those on a surface. The reaction was listed by rule, so the same pair may react faster in another way, and its molecules may never have been made. Each is taken as a monomer, though some, such as BH3 and many of Al's, dimerise. Formulas show which atoms are joined, and no multiple bonds.", "method": {"program": "PySCF 2.15.1, in Gaussian basis sets with density fitting. Elements beyond Kr have scalar-relativistic core potentials, and lighter ones no relativity.", "search": "The learned potential OrbMol-v2 searched each molecule's shapes, conformers and spins. It sought the path from random guesses with the bonds half made, and by drawing the free molecules together, and followed each saddle down on both sides. Isomers of one complex are taken to interconvert freely.", "structures": "The lowest few forms of each molecule and the lowest path's saddles were relaxed in ωB97X-D3(BJ), in def2-TZVP with def2-SVP on C and H. So were that path's intermediates, and the reactants' complex and the deepest one where the potential binds them by over 34 kJ/mol, in one whole spin. That functional also gave the harmonic vibrations (by finite differences), the dipoles, the Mayer bond orders and the Hirshfeld charges, whose free atoms are spherical, spin-restricted Hartree–Fock ones.", "energies": "Single points on those structures in def2-TZVPD, with no counterpoise correction. ωB97M-V is the main method, and each molecule has the spin that is lowest in it. Open shells are unrestricted, and so is a singlet saddle, pair's complex or molecule with a partly filled d shell, where ωB97X-D3(BJ) finds that lower. Those states were tested for stability only in that functional, from which the others start. The d⁰ molecules of Cr, Ru and Os were tested too, unless a doubt says otherwise, but are taken as open shells only where all four functionals prefer that by 8 kJ/mol or more, since exact exchange favours it. Other singlet molecules are restricted and untested. r²SCAN has no exact exchange, and usually puts barriers too low. Spin–orbit coupling is left out, but for the levels of free O, OH and halogen atoms, which are from separate first-order PBE0 runs in our DFT code.", "CCSD(T)": "On restricted Hartree–Fock orbitals with a frozen core, in def2-TZVPP, plus MP2's change on going to def2-QZVPP. It isn't extrapolated to a complete basis. Transition metals' outer s and p shells, and the d shells of Ga to Br and In to I, are correlated in these valence bases with no counterpoise correction, which overbinds their saddles and complexes (by up to 26 kJ/mol, or 39%, in a few tests in MP2).", "thermal_terms": "Ideal gases at 1 bar, of rigid rotors with unscaled harmonic vibrations, each in one conformer. The entropy of modes under about 100 cm⁻¹ is damped by Grimme's formula. All the methods share these terms.", "rates": "Transition-state theory from the free reactants over each saddle, with Eckart's tunnelling. That is in series with their meeting, as hard spheres 5 Å across, and with the products' parting, by detailed balance with such a meeting (or for a single product, with its falling apart at kT/h). They're forward rates, in the limit of high pressure, with any complex in a steady state. An error of 10 kJ/mol changes one eightfold at 300 °C. The shared entropies' error can be tenfold too, and isn't in the spread."}, "known_errors": ["Against measurements on small molecules, ωB97M-V missed three of our five marks. Its reaction enthalpies are off by 7 kJ/mol on average (8%) in 27 cases with no transition metal, which passed, and by 20 (24%) in 14 with one, which missed. Its 16 rates of abstraction are off threefold on average, which passed. Its 12 other rates are off twentyfold, and their changes between like cases by 106%, which missed. The worst are its only two of transition metals: Ti(NMe2)4 with NH3 is ten million times too slow, for no known reason, and Fe(CO)4 with H2, which changes spin, 20,000 times too fast. Its 20 activation energies are off by 7 kJ/mol (42%), which missed. In that order CCSD(T), which lacks that Ti case, is off by 6%, 16%, elevenfold, eightfold and 21%. Four more cases have no calculated rate. Nearly all the rates are of silanes and germanes, and none is of Mo, W, Ru, Rh or Ir, nor of an exchange between centres, a silylation, an addition to an oxo or a transfer of O.", "In 47 random cases with a rate, most of them small, a separate search from other random starts gave one over ten times higher in 1 (2%), by 300,000 times, and over ten times lower in 2.", "DFT refines only the potential's lowest saddle for a stage, unless that fails. "], "molecules": {"In(CH3O)(CH3)2": {"spin": "singlet", "reacting_bonds": ["In–C 2.13 Å, order 1.05"], "charges_e": ["In +0.66"], "dipole_D": 2.41, "symmetry_number": 1}, "CH3OH": {"spin": "singlet", "reacting_bonds": ["H–O 0.96 Å, order 0.98"], "dipole_D": 1.78, "symmetry_number": 1}, "In(CH3O)2(CH3)": {"spin": "singlet", "reacting_bonds": ["In–O 1.98 Å, order 0.91"], "charges_e": ["In +0.74"], "dipole_D": 0.69, "symmetry_number": 2}, "CH4": {"spin": "singlet", "reacting_bonds": ["H–C 1.10 Å, order 1.00"], "dipole_D": 0.0, "symmetry_number": 12}}, "reaction_enthalpy_at_298_K_kJ_mol": {"ωB97M-V": -45.2, "PW6B95-D3(BJ)": -49.4, "PBE0-D3(BJ)": -42.6, "r²SCAN-D4": -51.9, "CCSD(T)": -48.6, "range": "9.3 kJ/mol, 20% of their mean size", "signs": "agree"}, "of_which_zero_point_kJ_mol": -1.7, "reaction_entropy_at_298_K_J_mol_K": -29.2, "ωB97M-V_reaction_free_energy_at_1_bar_kJ_mol": {"100 °C": -34.1, "200 °C": -30.7, "300 °C": -27.3, "400 °C": -23.7}, "paths": [{"whole_spin": "singlet", "tries": 176, "path": "The lowest found. A lower one may exist.", "stages": [{"saddle_between": "the reactants' complex and the products' complex, by descents on the potential, whose saddle is like this one", "imaginary_mode_cm-1": "1403i", "enthalpy_over_the_free_reactants_at_298_K_kJ_mol": {"ωB97M-V": 52.1, "PW6B95-D3(BJ)": 54.8, "PBE0-D3(BJ)": 46.2, "r²SCAN-D4": 34.3, "CCSD(T)": 48.4, "range": "20.5 kJ/mol, 43% of their mean size", "signs": "agree"}, "of_which_zero_point_kJ_mol": -6.7, "entropy_at_298_K_J_mol_K": -167.8, "parting": ["In–C 2.40 Å, order 0.54", "H–O 1.24 Å, order 0.42"], "forming": ["In–O 2.17 Å, order 0.45", "H–C 1.42 Å, order 0.49"], "charge_on_the_first_reactants_atoms_e": 0.1, "structure_Å": "In 0.00 0.00 0.00; C -1.16 -0.65 -1.99; H -1.29 -0.31 -3.03; H -2.11 -1.12 -1.68; H -0.40 -1.45 -2.07; C -0.85 -0.62 1.83; H -0.13 -0.50 2.65; H -1.15 -1.68 1.77; H -1.75 -0.02 2.05; C 2.42 0.25 -1.74; H 2.68 1.33 -1.83; H 1.70 0.02 -2.55; H 3.34 -0.33 -1.93; O 1.93 -0.05 -0.46; C -0.12 2.74 -1.63; H 0.40 2.34 -2.52; H 0.65 3.18 -0.97; H -0.79 3.56 -1.96; O -0.86 1.74 -0.96; H -1.07 0.70 -1.60"}], "lowest_complexes_found": [{"what": "the reactants' complex", "enthalpy_over_the_free_reactants_at_298_K_kJ_mol": {"ωB97M-V": -67.2, "PW6B95-D3(BJ)": -60.8, "PBE0-D3(BJ)": -64.5, "r²SCAN-D4": -69.5, "range": "8.7 kJ/mol, 13% of their mean size", "signs": "agree"}, "entropy_at_298_K_J_mol_K": -157.3, "parting": ["In–C 2.13 Å, order 1.06", "H–O 1.00 Å, order 0.85"], "forming": ["In–O 2.36 Å, order 0.30", "H–C 3.63 Å, order 0.00"], "other_bonds_between_the_two": ["O–H 1.74 Å, order 0.12"], "charge_on_the_first_reactants_atoms_e": -0.08}]}], "rates": {"°C": [100, 200, 300, 400], "log10_rate_constant_cm3_per_molecule_and_s": {"ωB97M-V": [-21.9, -20.4, -19.4, -18.6], "PW6B95-D3(BJ)": [-22.2, -20.7, -19.6, -18.8], "PBE0-D3(BJ)": [-21.0, -19.8, -18.8, -18.2], "r²SCAN-D4": [-19.4, -18.5, -17.8, -17.2], "CCSD(T)": [-21.3, -20.0, -19.0, -18.3], "range": [2.8, 2.2, 1.8, 1.6]}, "ωB97M-V_log10_chance_per_collision": [-12.5, -11.1, -10.1, -9.4], "ωB97M-V_limited_at_300_°C_by": "a saddle", "ωB97M-V_tunnelling_factor_at_the_highest_saddle": [4.3, 2.3, 1.8, 1.5]}, "run_times": ["search over shapes, conformers and spins, with the learned potential OrbMol-v2, 4 runs (5 to 15 atoms): 9 to 39 s each on 4 vCPUs (AMD EPYC, Intel Xeon).", "ωB97X-D3(BJ) relaxations and vibrations, and single points in four functionals, in PySCF, 2 runs (14 to 15 atoms): 366 to 512 s each on 8 vCPUs (AMD EPYC).", "ωB97X-D3(BJ) relaxations and vibrations, and single points in four functionals, in PySCF, 2 runs (5 to 6 atoms): 15 to 31 s each on 4 vCPUs (AMD EPYC).", "search for a reaction's path, with the learned potential OrbMol-v2, 2 runs (20 atoms): 605 to 649 s each on 16 vCPUs (AMD EPYC).", "ωB97X-D3(BJ) saddle search and vibrations, and single points in four functionals, in PySCF (20 atoms): 779 s on 8 vCPUs (AMD EPYC).", "ωB97X-D3(BJ) relaxation of a complex, its vibrations, and single points in four functionals, in PySCF (20 atoms): 793 s on 8 vCPUs (AMD EPYC).", "CCSD(T) in a triple-zeta basis, and MP2 in that and a quadruple-zeta one, in PySCF (20 atoms): 4,424 s on 32 vCPUs (Intel Xeon).", "CCSD(T) in a triple-zeta basis, and MP2 in that and a quadruple-zeta one, in PySCF, 2 runs (14 to 15 atoms): 874 to 3,000 s each on 16 vCPUs (AMD EPYC).", "CCSD(T) in a triple-zeta basis, and MP2 in that and a quadruple-zeta one, in PySCF, 2 runs (5 to 6 atoms): 7 to 21 s each on 4 vCPUs (AMD EPYC)."]}